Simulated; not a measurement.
{"subject": "Diffusion of O along the coincidence interface of Ir(111) with N-terminated wurtzite AlN(000-1)", "series": ["Solutes and the host's own atoms diffusing along the coincidence interface of Ir(111) with N-terminated wurtzite AlN(000-1), in which the moving element changes", "Diffusion of O along interfaces of Ir (fcc), in which the liner or cap changes"], "method": "Plane-wave PAW r²SCAN, at a cutoff of 570 eV, with no spin–orbit coupling, zero-point energy, tunnelling or entropy. The periodic cell has 141 sites and one defect, 9.4 Å from its images. Its size is fixed, as are the atoms at its second interface, 13.2 Å away through the Ir and 10.3 Å on the other side. The perfect crystal's cell has 108 sites, and meshes that are about as dense. A learned potential proposed the defect's forms and the hops between them, some of several atoms at once, from 4.5 Å into the Ir, where heights are negative, to 1.0 Å beyond the interface. The guest wasn't tried on the sites of the AlN or inside that, where it may lie lower. An optimiser of ours then relaxed on r²SCAN's forces the forms that might be lowest, and the forms and saddles of the lowest routes, aiming at 0.03 eV/Å, on 6 k-points and with a Gaussian smearing of 0.25 eV. Those runs had no spin. Hops in which atoms pass from site to site in a ring round the cell were left out. Each relaxed hop was traced from end to end, in steps that move no atom by more than about 1 Å, so a short one may have no points but its ends and its top. No frequencies were calculated. Each energy is a single point on 31 k-points, with a search for lower electronic states, extrapolated from a smearing of 0.15 eV. There the program solves a few k-points and interpolates to the rest, and the search's trials take a coarser mesh. The other methods are such single points on r²SCAN's deciding structures, on 31 k-points, scaled to their own volume of Ir: PBEsol (510 eV, lengths × 0.9959) and RPBE (510 eV, lengths × 1.011). Lengths, charges and moments are r²SCAN's. A route is a chain of hops that carries O on without end, at least partly along the named direction, and its migration barrier is its highest point over that defect's lowest form. Each activation energy counts from the lowest state in its own cell, so where the interface binds the mover it can have a higher one than the crystal and still carry more. An activation energy adds the cost of forming that defect from the lowest state of O in the same cell, with the host's atoms taken from or given to the perfect crystal. O was made to travel only as an interstitial.", "known_errors": "In random cases without a gap, a second search, twice as hard and on another potential, changed the easiest direction's value by 0.03 eV on average (2% of the mean value), and by over 0.1 eV in 4 of 32, and the other direction's by 0.02 eV on average (1% of the mean value), and by over 0.1 eV in 3 of 32. In tests, mostly of metals' grain boundaries, a new search in a cell of about twice the area changed the easiest direction's value by 0.15 eV on average (8% of the mean value), and by over 0.1 eV in 7 of 12, and the other direction's by 0.13 eV on average (6% of the mean value), and by over 0.1 eV in 3 of 11. One ordered boundary or interface at 0 K isn't a real one, which is more disordered and has many routes.", "lab_check": "This sort missed its lab check, of activation energies along wires' interfaces. Differences between liners or caps were off by 0.39 eV, or 128% of their measured size. Real liners and caps are often amorphous, and ours are crystals.", "clean_interface": {"method": "r²SCAN", "surface_cells_of_wire_and_partner": [4, 3], "angle_between_their_shortest_lattice_vectors_deg": 30.0, "wire_strain_percent": 0, "partner_principal_strains_percent": [1.0, 1.0], "wire_thickness_A": 13.2, "partner_thickness_A": 10.2, "wire_atoms_in_a_full_layer": 12, "wire_atoms_added_at_the_interface": -3, "wires_outer_layers": [{"atoms": 9, "spacing_from_the_partners_first_layer_A": 2.0}], "pairs_across_the_interface": {"Ir-Al": {"shortest_A": 3.0, "within_3.14_A": {"pairs_per_nm2": 23.4, "mean_A": 3.01}}, "Ir-N": {"shortest_A": 2.09, "within_2.54_A": {"pairs_per_nm2": 11.7, "mean_A": 2.09}}}, "work_of_parting_one_layer_within_the_wire_J_m2": 5.05, "found_by": "learned potentials' searches over translations and the number of the wire's atoms, with the lowest forms relaxed in r²SCAN. The orientation and termination were chosen, and the interface was kept sharp."}, "doubts": ["Some of these results are doubtful; see the notes after them."], "in_the_perfect_crystal": [{"defect": "O on a site", "searched": {"PET-MAD": {"starts": 5, "forms": 1}, "r²SCAN": {"forms": 1}}, "forms": [{"form": "A", "O": {"neighbours_A": {"Ir": [1.98, 1.98, 1.98]}, "next_atom_beyond_those_A": 2.99, "Voronoi_volume_A3": 13.6, "from_the_nearest_Ir_site_A": 1.2, "Bader_charge_e": -0.85}, "over_the_lowest_form_eV": {"r²SCAN": 0.0}}], "lowest_form_over_the_lowest_state_of_O_here_eV": {"r²SCAN": 0.0, "PBEsol": 0.0, "RPBE": 0.0}}, {"defect": "O as an interstitial", "searched": {"PET-MAD": {"starts": 23, "forms": 2, "paths": 8}, "r²SCAN": {"forms": 2, "paths": 2}}, "forms": [{"form": "A", "O": {"neighbours_A": {"Ir": [1.94, 1.94, 1.94, 1.94]}, "next_atom_beyond_those_A": 3.19, "Voronoi_volume_A3": 10.7, "Bader_charge_e": -0.95}, "over_the_lowest_form_eV": {"r²SCAN": 0.0}}, {"form": "B", "O": {"neighbours_A": {"Ir": [1.91, 1.92, 2.1, 2.11, 2.46, 2.48]}, "next_atom_beyond_those_A": 2.92, "Voronoi_volume_A3": 9.6, "Bader_charge_e": -0.93}, "over_the_lowest_form_eV": {"r²SCAN": 2.51}}], "lowest_form_over_the_lowest_state_of_O_here_eV": {"r²SCAN": 0.3, "PBEsol": 0.3, "RPBE": 0.42}, "main_hops": [{"hop": 1, "between_forms": ["A", "B"], "atoms_that_move_A": [["O", 1.28]], "O_at_the_top": {"neighbours_A": {"Ir": [1.91, 1.91, 1.91]}, "next_atom_beyond_those_A": 2.51, "Voronoi_volume_A3": 9.9, "Bader_charge_e": -0.94}, "top_over_its_two_ends_eV": {"r²SCAN": [2.56, 0.05]}, "top_over_the_lowest_form_eV": {"r²SCAN": 2.56}}], "lowest_route_in_any_direction": {"hops_in_a_repeat": 2, "repeat_A": 2.72, "highest_hop": 1, "migration_barrier_eV": {"r²SCAN": 2.56, "PBEsol": 2.35, "RPBE": 2.21}}}], "at_the_interface": [{"defect": "O on a site", "searched": {"PET-MAD": {"starts": 15, "forms": 5}, "r²SCAN": {"forms": 2}}, "forms": [{"form": "A", "O": {"height_A": -0.55, "neighbours_A": {"Ir": [1.95, 1.96], "Al": [1.96]}, "next_atom_beyond_those_A": 2.46, "Voronoi_volume_A3": 14.6, "from_the_nearest_Ir_site_A": 1.34, "Bader_charge_e": -0.99}, "over_the_lowest_form_eV": {"r²SCAN": 0.0}}], "lowest_form_over_the_lowest_state_of_O_here_eV": {"r²SCAN": 1.08, "PBEsol": 0.98, "RPBE": 0.66}}, {"defect": "O as an interstitial", "searched": {"PET-MAD": {"starts": 75, "forms": 20, "paths": 274}, "r²SCAN": {"forms": 7, "paths": 7, "further_tops_looked_at": 16}}, "forms": [{"form": "A", "O": {"height_A": -0.42, "neighbours_A": {"Al": [1.91], "Ir": [1.94, 1.94, 1.94], "N": [2.39, 2.39, 2.4]}, "next_atom_beyond_those_A": 3.14, "Voronoi_volume_A3": 9.8, "Bader_charge_e": -1.06}, "over_the_lowest_form_eV": {"r²SCAN": 0.0}}, {"form": "B", "O": {"height_A": -0.5, "neighbours_A": {"Al": [1.96], "Ir": [1.96, 1.98, 1.99], "N": [2.41, 2.41, 2.53]}, "next_atom_beyond_those_A": 3.06, "Voronoi_volume_A3": 10.9, "Bader_charge_e": -1.05}, "atoms_between_sites": ["Ir", "O"], "host_atoms_well_off_their_sites": 1, "over_the_lowest_form_eV": {"r²SCAN": 0.02}}, {"form": "C", "O": {"height_A": -1.19, "neighbours_A": {"Ir": [1.95, 2.0, 2.04]}, "next_atom_beyond_those_A": 2.54, "Voronoi_volume_A3": 13.0, "Bader_charge_e": -0.84}, "over_the_lowest_form_eV": {"r²SCAN": 0.29}}, {"form": "D", "O": {"height_A": -0.64, "neighbours_A": {"Al": [1.96], "Ir": [2.13, 2.16]}, "next_atom_beyond_those_A": 2.5, "Voronoi_volume_A3": 12.3, "Bader_charge_e": -0.99}, "over_the_lowest_form_eV": {"r²SCAN": 0.31}}], "lowest_form_over_the_lowest_state_of_O_here_eV": {"r²SCAN": 0.0, "PBEsol": 0.0, "RPBE": 0.0}, "main_hops": [{"hop": 1, "between_forms": ["B", "B"], "atoms_that_move_A": [["Ir", 0.81]], "Ir_at_the_top": {"height_A": -0.95, "neighbours_A": {"O": [1.97], "N": [2.09]}, "next_atom_beyond_those_A": 2.49, "Voronoi_volume_A3": 14.9, "Bader_charge_e": 0.45}, "top_over_its_two_ends_eV": {"r²SCAN": [0.05, 0.05]}, "top_over_the_lowest_form_eV": {"r²SCAN": 0.07}}, {"hop": 2, "between_forms": ["C", "D"], "atoms_that_move_A": [["O", 1.31]], "O_at_the_top": {"height_A": -0.62, "neighbours_A": {"Al": [1.96], "Ir": [2.14, 2.18, 2.35], "N": [2.43, 2.44]}, "next_atom_beyond_those_A": 2.79, "Voronoi_volume_A3": 12.5, "Bader_charge_e": -1.01, "moment_muB": 0.09}, "top_over_its_two_ends_eV": {"r²SCAN": [0.24, 0.23]}, "top_over_the_lowest_form_eV": {"r²SCAN": 0.54}}, {"hop": 3, "between_forms": ["C", "D"], "atoms_that_move_A": [["O", 1.52]], "O_at_the_top": {"height_A": -0.62, "neighbours_A": {"Al": [1.96], "Ir": [2.14, 2.17, 2.35], "N": [2.43, 2.44]}, "next_atom_beyond_those_A": 2.79, "Voronoi_volume_A3": 12.5, "Bader_charge_e": -1.02, "moment_muB": 0.09}, "top_over_its_two_ends_eV": {"r²SCAN": [0.24, 0.23]}, "top_over_the_lowest_form_eV": {"r²SCAN": 0.54}}, {"hop": 4, "between_forms": ["B", "C"], "atoms_that_move_A": [["O", 2.26]], "O_at_the_top": {"height_A": -0.61, "neighbours_A": {"Ir": [1.91, 1.95]}, "next_atom_beyond_those_A": 2.31, "Voronoi_volume_A3": 12.7, "Bader_charge_e": -0.95}, "top_over_its_two_ends_eV": {"r²SCAN": [0.96, 0.69]}, "top_over_the_lowest_form_eV": {"r²SCAN": 0.98}}], "lowest_route_along_[-101]": {"hops_in_a_repeat": 5, "repeat_A": {"[-101]": 2.72, "[1-21]": 4.71}, "highest_hop": 4, "migration_barrier_eV": {"r²SCAN": 0.98, "PBEsol": 0.81, "RPBE": 0.81}}, "lowest_route_along_[1-21]": {"hops_in_a_repeat": 5, "repeat_A": {"[-101]": 2.72, "[1-21]": 4.71}, "highest_hop": 4, "migration_barrier_eV": {"r²SCAN": 0.98, "PBEsol": 0.81, "RPBE": 0.81}}}], "result": {"in the perfect crystal": {"carried_in_r²SCAN_by": "O as an interstitial", "activation_energy_eV": {"r²SCAN": 2.86, "PBEsol": 2.65, "RPBE": 2.63}}, "along [-101]": {"carried_in_r²SCAN_by": "O as an interstitial", "activation_energy_eV": {"r²SCAN": 0.98, "PBEsol": 0.81, "RPBE": 0.81}}, "along [1-21]": {"carried_in_r²SCAN_by": "O as an interstitial", "activation_energy_eV": {"r²SCAN": 0.98, "PBEsol": 0.81, "RPBE": 0.81}}, "segregation_energy_eV_negative_if_bound": {"r²SCAN": -2.17, "PBEsol": -2.23, "RPBE": -1.93}, "easiest_top_over_the_lowest_state_in_the_perfect_crystal_eV": {"r²SCAN": -1.19, "PBEsol": -1.41, "RPBE": -1.12}, "easiest_direction_less_the_perfect_crystal_eV": {"r²SCAN": -1.88, "PBEsol": -1.84, "RPBE": -1.82}, "agreement": "The methods agree on the sign. In r²SCAN, PBEsol and RPBE the activation energy is lower along the interface. They span 0.06 eV, or 3% of the largest.", "with_the_segregation_energy_counted": {"about": "That difference plus the segregation energy is the change in the activation energy of the flux of O, while it's dilute and in equilibrium with the perfect crystal. A strongly bound one soon fills its sites, and then gains less.", "easiest_direction_less_the_perfect_crystal_eV": {"r²SCAN": -4.05, "PBEsol": -4.07, "RPBE": -3.75}, "agreement": "The methods agree on the sign. In r²SCAN, PBEsol and RPBE that flux has a lower activation energy along the interface. They span 0.32 eV, or 8% of the largest."}, "log10_rates": {"about": "The common logarithm of (kT/h) exp(−E/kT), per second, with that activation energy as E. The prefactor is assumed, and entropies and correlation are left out, so it may be off by a few powers of ten.", "at_100_C": {"easiest direction": {"r²SCAN": -0.3, "PBEsol": 2.0, "RPBE": 2.0, "spread": 2.3}, "perfect crystal": {"r²SCAN": -25.7, "PBEsol": -22.9, "RPBE": -22.6, "spread": 3.1}}, "at_400_C": {"easiest direction": {"r²SCAN": 5.8, "PBEsol": 7.1, "RPBE": 7.1, "spread": 1.3}, "perfect crystal": {"r²SCAN": -8.3, "PBEsol": -6.7, "RPBE": -6.5, "spread": 1.8}}}}, "structures": {"of": "O as an interstitial, at the interface, relaxed in r²SCAN", "cell_A": [[8.1561, 4.7089, 0.0], [-8.1561, 4.7089, 0.0], [0.0, 0.0, 23.4527]], "interface_at_z_A": 11.73, "symbols": "Ir Ir Ir Ir N N N Al Al Al Ir Ir Ir Ir N N N Al Al Al Ir Ir Ir Ir N N N Al Al Al Ir Ir Ir Ir Ir Ir Ir Ir Ir Ir Ir Ir Ir Ir Ir Ir N N N Al Al Al N N N Al Al Al N N N Al Al Al Ir Ir Ir Ir Ir Ir Ir Ir Ir Ir Ir Ir Ir Ir Ir Ir Ir Ir Ir N N N Al Al Al N N N Al Al Al N N N Al Al Al Ir Ir Ir Ir Ir Ir Ir Ir Ir Ir Ir Ir Ir Ir Ir Ir Ir Ir Ir N N N Al Al Al N N N Al Al Al N N N Al Al Al Ir Ir Ir O", "lowest_form_A": [[0.44, 2.36, 23.18], [-0.91, 4.7, 23.17], [1.83, 4.71, 23.18], [3.16, 2.33, 23.18], [-0.91, 4.7, 20.17], [4.53, 1.56, 20.08], [1.81, 3.13, 20.09], [0.01, 3.1, 20.73], [2.68, 4.7, 20.73], [2.74, 1.59, 20.73], [-2.28, 7.07, 23.18], [-3.63, 9.41, 23.17], [-0.89, 9.42, 23.18], [0.45, 7.04, 23.18], [-3.63, 9.41, 20.17], [1.81, 6.27, 20.08], [-0.91, 7.84, 20.09], [-2.7, 7.81, 20.73], [-0.04, 9.41, 20.73], [0.02, 6.3, 20.73], [3.16, 7.07, 23.18], [1.81, 9.41, 23.17], [4.55, 9.42, 23.18], [5.88, 7.04, 23.18], [1.81, 9.41, 20.17], [7.25, 6.27, 20.08], [4.53, 7.84, 20.09], [2.73, 7.81, 20.73], [5.4, 9.41, 20.73], [5.45, 6.3, 20.73], [1.82, 1.56, 1.93], [0.44, 3.91, 1.93], [-2.27, 3.93, 1.93], [4.53, 1.56, 1.94], [3.17, 0.76, 4.14], [1.81, 3.13, 4.12], [-0.92, 3.14, 4.15], [0.46, 0.79, 4.15], [1.81, 4.69, 6.34], [3.17, 2.34, 6.36], [0.45, 2.34, 6.37], [-0.91, 4.7, 6.36], [3.18, 3.88, 8.55], [4.57, 1.58, 8.59], [1.79, 1.57, 8.59], [0.48, 3.93, 8.58], [-0.04, 3.13, 12.74], [-0.08, 0.04, 12.78], [2.8, 1.61, 12.78], [-0.91, 4.7, 13.28], [4.56, 1.58, 13.33], [1.81, 3.14, 13.2], [-0.91, 4.7, 15.18], [4.54, 1.57, 15.21], [1.8, 3.14, 15.13], [0.0, 3.14, 15.75], [2.72, 4.69, 15.75], [2.71, 1.56, 15.72], [0.0, 3.14, 17.64], [2.73, 4.7, 17.64], [2.71, 1.56, 17.63], [-0.91, 4.7, 18.24], [4.53, 1.56, 18.19], [1.81, 3.13, 18.21], [-0.67, 3.16, 10.72], [0.06, 0.63, 10.75], [3.24, 1.19, 10.75], [-0.9, 6.27, 1.93], [-2.28, 8.62, 1.93], [-4.99, 8.64, 1.93], [1.81, 6.27, 1.94], [0.46, 5.48, 4.15], [-0.9, 7.84, 4.12], [-3.64, 7.85, 4.15], [-2.26, 5.5, 4.15], [-0.9, 9.42, 6.36], [0.46, 7.06, 6.37], [-2.25, 7.06, 6.34], [-3.63, 9.41, 6.36], [0.46, 8.6, 8.59], [1.81, 6.23, 8.59], [-0.93, 6.29, 8.58], [-2.24, 8.65, 8.55], [-2.73, 7.85, 12.74], [-2.7, 4.74, 12.74], [0.02, 6.24, 12.74], [-3.63, 9.41, 13.28], [1.81, 6.24, 13.33], [-0.91, 7.84, 13.2], [-3.63, 9.41, 15.18], [1.81, 6.26, 15.21], [-0.9, 7.84, 15.13], [-2.71, 7.85, 15.75], [0.01, 9.41, 15.72], [-0.01, 6.27, 15.75], [-2.72, 7.85, 17.64], [0.01, 9.41, 17.63], [-0.01, 6.27, 17.64], [-3.63, 9.41, 18.24], [1.81, 6.27, 18.19], [-0.9, 7.84, 18.21], [-3.26, 7.88, 10.73], [-2.37, 5.27, 10.72], [0.31, 5.68, 10.72], [4.54, 6.27, 1.93], [3.16, 8.62, 1.93], [0.45, 8.64, 1.93], [7.25, 6.27, 1.94], [5.89, 5.47, 4.15], [4.53, 7.84, 4.12], [1.8, 7.85, 4.15], [3.18, 5.5, 4.15], [4.53, 9.42, 6.36], [5.88, 7.07, 6.34], [3.16, 7.06, 6.36], [1.81, 9.41, 6.37], [5.88, 8.6, 8.58], [7.22, 6.3, 8.59], [4.49, 6.29, 8.55], [3.19, 8.64, 8.59], [2.72, 7.75, 12.78], [2.73, 4.71, 12.74], [5.44, 6.26, 12.74], [1.81, 9.41, 13.21], [7.22, 6.29, 13.33], [4.53, 7.85, 13.2], [1.81, 9.41, 15.14], [7.24, 6.28, 15.21], [4.54, 7.85, 15.13], [2.72, 7.85, 15.72], [5.44, 9.4, 15.75], [5.42, 6.28, 15.75], [2.72, 7.85, 17.63], [5.44, 9.41, 17.64], [5.42, 6.27, 17.64], [1.81, 9.41, 18.23], [7.25, 6.27, 18.19], [4.53, 7.84, 18.21], [2.13, 7.58, 10.75], [3.03, 5.15, 10.73], [5.67, 5.78, 10.73], [1.81, -0.01, 11.3]], "top_of_the_easiest_route_A": [[0.44, 2.36, 23.18], [-0.91, 4.7, 23.17], [1.83, 4.71, 23.18], [3.16, 2.33, 23.18], [-0.91, 4.7, 20.17], [4.53, 1.56, 20.08], [1.81, 3.13, 20.09], [0.01, 3.1, 20.73], [2.68, 4.7, 20.73], [2.74, 1.59, 20.73], [-2.28, 7.07, 23.18], [-3.63, 9.41, 23.17], [-0.89, 9.42, 23.18], [0.45, 7.04, 23.18], [-3.63, 9.41, 20.17], [1.81, 6.27, 20.08], [-0.91, 7.84, 20.09], [-2.7, 7.81, 20.73], [-0.04, 9.41, 20.73], [0.02, 6.3, 20.73], [3.16, 7.07, 23.18], [1.81, 9.41, 23.17], [4.55, 9.42, 23.18], [5.88, 7.04, 23.18], [1.81, 9.41, 20.17], [7.25, 6.27, 20.08], [4.53, 7.84, 20.09], [2.73, 7.81, 20.73], [5.4, 9.41, 20.73], [5.45, 6.3, 20.73], [1.81, 1.56, 1.92], [0.43, 3.92, 1.93], [-2.28, 3.94, 1.93], [4.52, 1.57, 1.94], [3.17, 0.77, 4.15], [1.8, 3.14, 4.12], [-0.93, 3.15, 4.15], [0.45, 0.8, 4.15], [1.8, 4.72, 6.34], [3.14, 2.36, 6.36], [0.43, 2.36, 6.36], [-0.92, 4.72, 6.34], [3.17, 3.93, 8.57], [4.49, 1.61, 8.6], [1.74, 1.63, 8.6], [0.44, 4.01, 8.53], [0.14, 3.04, 12.84], [0.03, -0.06, 12.77], [2.76, 1.51, 12.78], [-0.91, 4.6, 13.2], [4.54, 1.58, 13.35], [1.92, 3.12, 13.27], [-0.89, 4.66, 15.13], [4.55, 1.56, 15.23], [1.87, 3.12, 15.18], [0.04, 3.12, 15.72], [2.75, 4.69, 15.76], [2.74, 1.54, 15.77], [0.01, 3.13, 17.63], [2.74, 4.7, 17.65], [2.72, 1.54, 17.66], [-0.9, 4.69, 18.23], [4.54, 1.55, 18.19], [1.82, 3.13, 18.21], [0.22, 2.86, 10.77], [0.29, 0.38, 10.77], [2.99, 1.05, 10.75], [-0.9, 6.27, 1.93], [-2.28, 8.62, 1.93], [-4.99, 8.65, 1.93], [1.8, 6.28, 1.94], [0.44, 5.48, 4.14], [-0.92, 7.86, 4.13], [-3.65, 7.86, 4.16], [-2.27, 5.51, 4.14], [-0.92, 9.42, 6.36], [0.44, 7.06, 6.35], [-2.28, 7.06, 6.35], [-3.64, 9.42, 6.36], [0.44, 8.58, 8.56], [1.82, 6.29, 8.6], [-0.96, 6.3, 8.59], [-2.25, 8.67, 8.56], [-2.74, 7.83, 12.74], [-2.76, 4.77, 12.78], [0.03, 6.19, 12.71], [-3.58, 9.42, 13.29], [1.82, 6.24, 13.31], [-0.9, 7.78, 13.2], [-3.59, 9.41, 15.18], [1.83, 6.25, 15.19], [-0.89, 7.81, 15.13], [-2.69, 7.84, 15.76], [0.02, 9.38, 15.74], [0.0, 6.24, 15.73], [-2.71, 7.85, 17.65], [0.02, 9.39, 17.64], [-0.0, 6.25, 17.63], [-3.61, 9.41, 18.24], [1.82, 6.26, 18.2], [-0.9, 7.83, 18.21], [-3.34, 7.85, 10.72], [-2.54, 5.3, 10.73], [0.36, 5.77, 10.72], [4.54, 6.27, 1.93], [3.15, 8.63, 1.93], [0.44, 8.64, 1.93], [7.24, 6.28, 1.94], [5.88, 5.48, 4.15], [4.52, 7.85, 4.12], [1.79, 7.86, 4.15], [3.17, 5.51, 4.16], [4.51, 9.43, 6.36], [5.88, 7.06, 6.37], [3.16, 7.08, 6.36], [1.79, 9.43, 6.36], [5.84, 8.65, 8.5], [7.22, 6.31, 8.64], [4.5, 6.32, 8.6], [3.16, 8.69, 8.59], [2.69, 7.8, 12.73], [2.78, 4.73, 12.75], [5.51, 6.24, 12.7], [1.84, 9.38, 13.29], [7.3, 6.23, 13.31], [4.54, 7.83, 13.17], [1.83, 9.39, 15.19], [7.27, 6.25, 15.2], [4.55, 7.82, 15.11], [2.74, 7.83, 15.74], [5.46, 9.38, 15.72], [5.46, 6.27, 15.74], [2.73, 7.84, 17.64], [5.46, 9.39, 17.63], [5.44, 6.26, 17.64], [1.82, 9.4, 18.24], [7.26, 6.26, 18.19], [4.54, 7.84, 18.21], [2.07, 7.84, 10.73], [3.03, 5.24, 10.74], [5.73, 5.61, 10.74], [-1.44, 3.73, 11.12]]}, "notes_on_the_results": {"doubts": ["For O as an interstitial, at the interface: the host can rebuild around it into a structure that is 1.32 eV lower in r²SCAN, at the relaxations' settings. That was set aside, so its forms here are only metastable, and a route through rebuilt ones might have a lower top."]}, "run_times": ["search for forms and paths on the learned potential PET-MAD, 18 runs (108 to 142 atoms): 2 to 1,703 s each on 8 vCPUs (AMD EPYC, Intel Xeon).", "search for forms and paths on the learned potential PET-MAD (142 atoms): 2,345 s on 16 vCPUs (AMD EPYC).", "r²SCAN relaxations of forms, paths and saddles in the DFT code, 30 runs (108 to 142 atoms): 220 to 3,952 s each on 8 vCPUs (AMD EPYC, AMD EPYC 9755, Intel Xeon).", "r²SCAN single point, with a search for lower electronic states, in the DFT code, 8 runs (108 to 142 atoms): 566 to 1,049 s each on 16 vCPUs (AMD EPYC, AMD EPYC 9755, Intel Xeon, Intel Xeon 6975P-C).", "PBEsol stresses of the perfect crystal, for its lattice, in the DFT code (1 atoms): 5 s on 16 vCPUs (AMD EPYC).", "PBEsol single point, with a search for lower electronic states, in the DFT code, 5 runs (108 to 142 atoms): 24 to 28 s each on one H100.", "RPBE stresses of the perfect crystal, for its lattice, in the DFT code (1 atoms): 5 s on 16 vCPUs (AMD EPYC).", "RPBE single point, with a search for lower electronic states, in the DFT code, 3 runs (108 to 142 atoms): 30 to 31 s each on one H100.", "r²SCAN single point, with a search for lower electronic states, in the DFT code, in which at least one calculation stopped for want of memory, 2 runs (142 atoms): 1,130 to 1,177 s each on 16 vCPUs (AMD EPYC, Intel Xeon).", "r²SCAN single point, with a search for lower electronic states, in the DFT code, 5 runs (109 to 142 atoms): 42 to 77 s each on one H100.", "RPBE single point, with a search for lower electronic states, in the DFT code, 5 runs (109 to 142 atoms): 209 to 1,003 s each on 16 vCPUs (AMD EPYC, AMD EPYC 9755, Intel Xeon).", "r²SCAN single point, with a search for lower electronic states, in the DFT code, 2 runs (108 to 141 atoms): 47 to 49 s each on one H200.", "PBEsol single point, with a search for lower electronic states, in the DFT code, 3 runs (109 to 141 atoms): 147 to 405 s each on 16 vCPUs (AMD EPYC, AMD EPYC 9755, Intel Xeon).", "PBEsol single point, with a search for lower electronic states, in the DFT code (108 atoms): 22 s on one H200.", "RPBE single point, with a search for lower electronic states, in the DFT code (108 atoms): 22 s on one H200."]}